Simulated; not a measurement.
{"formula": "La3IrIn3Si2", "space_group": "P-62m", "property": "plasma frequency and Fermi velocity", "method": {"name": "r²SCAN", "program": "The DFT code and BoltzTraP2 26.3.1", "known_error": "In our tests on 28 metals, its plasma frequencies missed the measured ones by 13% in the median and were mostly too high, most of all in the magnets Fe and FeSn, at 1.7 and 2.6 times the measured."}, "notes": ["BoltzTraP2 interpolated the bands from 96 irreducible k-points. The sums over the Fermi surface are at 300 K, without spin–orbit coupling. The plasma frequency is Drude's, unscreened. All electrons are taken to have one mean free path λ, which isn't calculated. Correlations that make electrons heavier are left out."], "structure": {"cell": {"a": 7.477, "c": 4.499}, "sites": [["La", "3f", 0.4058, 0, 0], ["Ir", "1a", 0, 0, 0], ["In", "3g", 0.7618, 0, 0.5], ["Si", "2d", "1/3", "2/3", 0.5]], "relaxed_in": "r²SCAN", "starting_structure": "a guess, made by putting other elements into a known structure and scaling its cell"}, "values": {"plasma_frequency_eV": 2.39, "rms_fermi_velocity_1e5_m_per_s": 4.49, "resistivity_times_mean_free_path_1e-16_ohm_m2": 39.5, "lowest_plasma_frequency_eV": 2.02, "highest_plasma_frequency_eV": 3.0, "resistivity_times_mean_free_path_along_best_axis_1e-16_ohm_m2": 23.0, "resistivity_times_mean_free_path_along_worst_axis_1e-16_ohm_m2": 61.4}, "ground_state": {"method": "r²SCAN", "program": "dft", "energy_above_hull_meV_per_atom": 93, "magnetic_order": "none"}, "notes_on_the_results": {"notes": ["The plasma frequency is 2.02 eV in the ab plane and 3.00 along c, with a root mean square of 2.39. On their own k-mesh, these sums have 0.26 states per eV and atom at the Fermi level.", "The resistivity times λ is 61.4 × 10⁻¹⁶ Ω m² in the ab plane and 23.0 along c, with a harmonic mean of 39.5."]}, "run_times": {"this_property": ["r²SCAN single point with band energies, 2 runs (9 atoms, 243 k-points): 29 s (bands at 48 k-points) and 39 s (bands at 96 k-points) on 4 vCPUs (AMD EPYC).", "r²SCAN single point with band energies (9 atoms, 243 k-points, bands at 320 k-points): 22 s on 16 vCPUs (AMD EPYC).", "BoltzTraP2, band interpolation and Boltzmann transport, 2 runs (9 atoms, 6 bands): 4 s (96 irreducible k-points) and 5 s (48 irreducible k-points) on 4 vCPUs (AMD EPYC).", "Together these used 11 vCPU-minutes."]}}